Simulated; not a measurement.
{"property": "local vibrational modes of a defect", "host": "polar orthorhombic HfO₂", "formula": "HfO2", "defect": "N on a site of O paired with Sc on a site of Hf", "symbol": "N_O–Sc_Hf", "charge": "+2", "space_group_of_the_host": "Pca2_1", "series": ["Local modes of N on a site of O paired with another defect, in polar orthorhombic HfO₂", "Local modes of N_O–Sc_Hf in polar orthorhombic HfO₂, by charge", "Local modes of N_O–Sc_Hf(+2) across hosts"], "method": "Every value is calculated by DFT, and not measured, in the plane-wave PAW program VASP 6.6.1, and is in the meta-GGA r²SCAN unless it's under another method's name. The cell has 96 sites, on the lattice of r²SCAN in our DFT code, with one mean-value k-point, a cutoff of 500 eV and the PAW files Hf_sv_GW, N_GW_new, O_GW_new and Sc_sv_GW. Its charge has a uniform background, and its forces no correction for that. Each run began with a rough one in PBEsol, from neutral atoms, whose mismatch in charge can set off a BRMIX warning there. The form and spin that it starts from were the lowest at this charge in HSE06, in a search of many sites, shapes and spins in our DFT code, on an earlier build, in which this charge is stable for some Fermi levels. That leaves out states whose carrier spreads into the host's bands. Such a search misses a lower form in about 4% of cases. r²SCAN relaxed that start, and moved the light atom (N#1) by ±0.02 Å along three axes. The other force constants began as the perfect supercell's in r²SCAN, with guessed springs for new bonds. Those that a local mode needs were then calculated, by further moves along it, until at least 95% of it lay along calculated moves. That analysis is by our own code. To compare methods, the screened hybrid HSE06 and the GGAs PBEsol and RPBE were each set to relax the defect in that cell, and to move it there along the highest of those modes, up to three (only the highest of a degenerate set), allowing for a small change in their shape. All keep that one lattice. Each method's own would change its values. There is no dispersion term, spin–orbit coupling, temperature or zero-point expansion of the lattice.", "lab_check": "For modes of heavier atoms, r²SCAN passed a check against 45 measured lines in semiconductors, with none in an oxide. It found no mode for one. Its harmonic values of the rest were 2.0% off on average and 9% at worst, and its changes between defects in one host were 8% off, with the right sign in 269 of the 270 that were over 3%. HSE06 was about 2% off, and PBEsol and RPBE 3 to 4% too low. Over both H and heavier atoms, 45 isotope shifts were 4.6% off. Most of the measured lines were read in abstracts, reviews and tables, and no mode in a gap of the host's bands was among them.", "known_error": "In 95 defects in oxides, nitrides and other crystals with wide gaps, a cell of about twice this size changed local modes by 0.5% on average and 2.6% at most, but for one that relaxed otherwise. A 2×2×2 k-mesh changed those of about 120 defects by 0.2% on average and 3% at most. Harder PAW files at 950 eV changed 115 defects' modes by 0.5% on average and 7% at most. Moving every atom changed three defects' by at most 0.2%. A mode near a band's edge can count as local in one cell and not in another, and one can be missed if it's weakly localised, above all in a gap, or if it lies mostly on a displaced neighbour. Under 1,000 cm⁻¹ HSE06's values, which come from its forces, are now and then rough. ", "definitions": "A local mode here lies outside the perfect crystal's phonon bands (over 1% above their top, or in a gap and 2.5% clear of them), and has at least 30% of its kinetic energy on the light atoms and their neighbours. The defect's other atoms may have modes of their own, which are given apart, and only where they were calculated and lie over 2% above the bands. The point group is that of the atoms within about 3 Å of the defect, to 0.05 Å. Modes that it makes degenerate are given as one, at their mean, since the cell's shape and its k-points can split them, and can lower the point group too. Wavenumbers are harmonic unless they're called anharmonic, and are for each element's commonest isotope. Whether a mode shows in infrared absorption or Raman scattering isn't calculated. A light atom's force constants and own wavenumbers are with every other atom held, along its three principal axes, and aren't lines of a spectrum. Its quartiles are those of the wavenumbers among which its kinetic energy along that axis is shared once all atoms move. Inside the host's bands these are rough, since they rest mostly on the perfect crystal's force constants, and are no sharp lines. A small v is a vacancy.", "structure_in_r²SCAN": {"shape": "One N lies between the sites, with 2 O at 1.46 to 1.47 Å, 1 Sc at 2.08 Å and 1 Hf at 2.26 Å. One Sc lies 0.39 Å from a 7-fold site of Hf, with 6 O at 2.01 to 2.27 Å and 1 N at 2.08 Å. A 3-fold site of O is empty, 1.24 Å from the N and 2.42 Å from the Sc. Those two atoms are 2.08 Å apart.", "point_group": "C1", "atoms_Å": {"N#1": "0.000 0.000 0.000", "O#2": "-0.354 0.270 1.395", "O#3": "-1.296 -0.259 -0.646", "Sc#4": "-1.056 1.784 -0.139", "Hf#5": "1.744 -1.438 -0.043"}, "largest_force_left_eV/Å": 0.008}, "electrons_in_r²SCAN": {"net_spin_μB": 0, "least_gap_within_one_spin_at_the_k_point_eV": 3.68, "energies_of_other_net_spins_above_it_unrelaxed_eV": {"2 μB": 3.46}}, "top_of_the_host's_phonon_bands_in_r²SCAN": "786 cm⁻¹, from the force constants of a perfect cell of 144 sites. Those lack the long-range field of the longest longitudinal optical waves, which may lie higher, or in a gap. Without that field a gap among the optical bands can also close, and a mode in it then isn't listed.", "local_modes": [{"r²SCAN_wavenumber_cm⁻¹": 932, "degeneracy": 1, "lies": "19% above the host's phonon bands", "shares_of_its_kinetic_energy": {"N#1": 0.65, "O#2": 0.2, "O#3": 0.14}, "moves_for_a_longest_of_1": {"N#1": "0.90 -0.22 -0.38", "O#2": "-0.29 -0.04 0.42", "O#3": "-0.42 -0.08 -0.05"}, "changes_of_bonds_with_those_moves": {"N#1–O#2": 1.08, "N#1–O#3": 1.0, "N#1–Sc#4": 0.66, "N#1–Hf#5": -0.85}, "isotopes_in_r²SCAN": [{"change": "¹⁵N in place of ¹⁴N at N#1", "wavenumber_cm⁻¹": 912, "shift_cm⁻¹": -20.2}], "by_method_cm⁻¹": {"r²SCAN": 932, "HSE06": 992, "PBEsol": 934, "RPBE": 910}, "methods'_range_as_%_of_their_mean": 8.6}], "light_atoms_in_r²SCAN": [{"atom": "N#1", "neighbours_Å": {"O#2": 1.465, "O#3": 1.471, "Sc#4": 2.077, "Hf#5": 2.261}, "principal_axes": [{"axis": "-0.89 0.34 0.30", "force_constant_eV/Å²": 32.3, "own_wavenumber_cm⁻¹": 792, "quartiles_cm⁻¹": [600, 930, 930]}, {"axis": "0.21 -0.28 0.94", "force_constant_eV/Å²": 16.3, "own_wavenumber_cm⁻¹": 563, "quartiles_cm⁻¹": [300, 630, 700]}, {"axis": "0.40 0.90 0.17", "force_constant_eV/Å²": 15.3, "own_wavenumber_cm⁻¹": 545, "quartiles_cm⁻¹": [320, 600, 650]}]}], "bonds_by_method_Å": {"mean from N#1 to O#2 and O#3": {"r²SCAN": 1.468, "HSE06": 1.443, "PBEsol": 1.456, "RPBE": 1.475}}, "host_crystal": {"primitive_cell_Å": ["0.0000 5.0301 0.0000", "0.0000 0.0000 5.0588", "5.2461 0.0000 0.0000"], "supercell_matrices": {"96 sites": [[0, 0, 2], [1, 2, 0], [-2, 0, 1]]}}, "run_times": ["r²SCAN relaxation, force constants and local modes, in VASP, in the small cell (96 atoms): 2,406 s on 16 vCPUs (Intel Xeon).", "HSE06 relaxation and displacements, in VASP, in the small cell (96 atoms): 7,359 s on 32 vCPUs (AMD EPYC).", "PBEsol relaxation and displacements, in VASP, in the small cell (96 atoms): 776 s on 16 vCPUs (AMD EPYC).", "RPBE relaxation and displacements, in VASP, in the small cell (96 atoms): 1,031 s on 16 vCPUs (AMD EPYC).", "r²SCAN single point at another spin, in VASP, in the small cell (96 atoms): 329 s on 32 vCPUs (AMD EPYC)."]}